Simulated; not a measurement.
{"formula": "Zr6SiTe2", "space_group": "P-62m", "property": "Bader charges", "method": {"name": "r²SCAN, with Bader's analysis of the density", "program": "our DFT code", "known_error": "In our tests on over 100 crystals, our DFT code's and VASP's mean charges of an element differed by 0.01 e in the median, and by about 0.3 e at most, in perchlorates, where our DFT code's match a calculation with all the electrons."}, "notes": ["A Bader charge is not an oxidation state: in a salt it's usually smaller, and in an alloy it also counts how the atoms share the space.", "Our own script averages the atoms' charges, and gives any maximum of the density on a bond between two like atoms of a non-metal or metalloid to those atoms.", "Electrons between the atoms, as in an electride, count as an atom's unless the density has a maximum there.", "The values leave out spin–orbit coupling."], "caution": "The crystal's structure or ground state is in some doubt; see the notes after the results.", "structure": {"cell": {"a": 7.583, "c": 3.896}, "sites": [["Zr", "3f", 0.4, 0, 0], ["Zr", "3g", 0.7572, 0, 0.5], ["Si", "1a", 0, 0, 0], ["Te", "2d", "1/3", "2/3", 0.5]], "relaxed_in": "r²SCAN", "starting_structure": "a guess, made by putting other elements into another crystal's structure, and relaxing or resizing it with learned potentials"}, "values": {"mean_charges_e": {"Zr": 0.94, "Si": -2.14, "Te": -1.74}, "mean_basin_volumes_Å3": {"Zr": 18.1, "Si": 24.1, "Te": 30.7}}, "ground_state": {"method": "r²SCAN", "program": "our DFT code", "energy_above_hull_meV_per_atom": 39, "magnetic_order": "ferromagnetic"}, "notes_on_the_results": {"notes": ["The remaining notes are on the crystal's structure and ground state.", "DFT often gives a metal weak moments that the real one lacks, so this one's may not be real."]}, "run_times": {"this_property": ["Our DFT code, r²SCAN single point with Bader charges (9 atoms, 637 k-points, spin-polarised): 2.0 min on 4 vCPUs (AMD EPYC)."]}}